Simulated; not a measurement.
{"formula": "Na2RhH2F8", "space_group": "C2/m", "property": "magnetic ordering temperature, exchange couplings and magnons", "method": {"name": "r²SCAN fit to collinear orders' energies, with a classical Monte Carlo", "program": "The DFT code and UppASD 6.0.2", "known_error": "On insulators in our tests, it came within a quarter of the measured ordering temperature for 8 of 17, and was mostly too high."}, "notes": ["These values belong to the calculated collinear order, which may well not be the real one, and another order would have others.", "The couplings are from the energies of collinear orders, with the relaxed crystal held. 10 runs were made, in cells of up to 26 atoms. The k-meshes have 72 to 75 points.", "They are fitted to E = −Σ J e·e over pairs of unit vectors, so a positive J favours parallel spins. There are 5 couplings, out to 7.4 Å, which take in those of longer bonds. They have as many terms as there are energies, so nothing tests the fit.", "The model leaves out anisotropy, which can hold a collinear order against a small gain.", "The Curie–Weiss temperature is much rougher than an ordering temperature, and can have the wrong sign where couplings compete.", "A coupling's neighbours are the number of such pairs that an atom of its first site has, on average.", "With the same couplings, quantum spins S would have mean-field and Curie–Weiss temperatures (S + 1)/S times as large as these classical ones.", "The remaining notes are on the crystal's structure and ground state.", "r²SCAN can choose the wrong magnetic order, or give one to a crystal that really has none."], "caution": "Some of these results are doubtful; see the notes after them.", "values": {"curie_temperature_K": null, "mean_field_temperature_K": null, "curie_weiss_temperature_K": 0.24, "model_keeps_the_order": false, "magnon_bandwidth_meV": null, "mean_spins_with_what_they_induce_μB": {"Rh": 1.0}, "chief_couplings": [{"pair": "Rh–Rh", "distance_Å": 5.44, "neighbours": 4, "J_meV": 0.03}, {"pair": "Rh–Rh", "distance_Å": 5.44, "neighbours": 2, "J_meV": 0.0}, {"pair": "Rh–Rh", "distance_Å": 6.52, "neighbours": 4, "J_meV": -0.01}, {"pair": "Rh–Rh", "distance_Å": 7.13, "neighbours": 2, "J_meV": 0.0}, {"pair": "Rh–Rh", "distance_Å": 7.38, "neighbours": 2, "J_meV": -0.01}]}, "structure": {"cell": {"a": 7.382, "b": 7.987, "c": 5.441, "beta": 114.49}, "sites": [["Na", "4g", 0, 0.2633, 0], ["Rh", "2c", 0, 0, 0.5], ["H", "4i", 0.351, 0, 0.2787], ["F", "4i", 0.1438, 0, 0.2669], ["F", "4i", 0.4645, 0, 0.2341], ["F", "8j", 0.1642, 0.1681, 0.7329]], "relaxed_in": "r²SCAN", "starting_structure": "a guess, made by putting other elements into another crystal's structure, and relaxing or resizing it with learned potentials"}, "ground_state": {"method": "r²SCAN", "program": "dft", "energy_above_hull_meV_per_atom": 0, "magnetic_order": "ferromagnetic", "kind_of_order_is_decided_in_this_method": false}, "notes_on_the_results": {"notes": ["All of one atom's couplings add up to: Rh +0.06 meV.", "Cooled in UppASD, the model ends in another collinear order, 0.02 meV per spin below this order. That gain is 43.2% of the cooled state's energy. In that state the Rh–Rh pairs at 5.44 Å that are parallel in this order have a mean cosine of +0.33, and the Rh–Rh pairs at 6.52 Å that are parallel in this order have a mean cosine of −1.00.", "In a classical Monte Carlo (UppASD) the cooled state orders at 0.27 K, against 0.42 K in mean field. Since that state isn't the collinear order that was calculated, neither of its temperatures is given as a value.", "The remaining notes are on the crystal's structure and ground state.", "The magnetic order is undecided, since the lowest states are too close to rank with confidence.", "The gap depends on the order: in r²SCAN and on the same k-points, another state, with opposed spins and no net moment, has a gap that is 0.07 eV wider.", "Without a U, the gap in r²SCAN of a compound with moments on an open d shell can be several times too narrow.", "The ground state leaves out spin–orbit coupling, which is strong on Rh, and can change or remove the moments, and with them the order and any gap."]}, "run_times": {"this_property": ["r²SCAN single point, 10 runs (26 atoms, spin-polarised): from 7 s to 20 s (both of those: 72 k-points) on 16 vCPUs, summing to 1.9 min.", "UppASD, classical Heisenberg Monte Carlo temperature scan with the model's ground state (1 spin and 7 couplings per cell, supercells of some thousands of spins): 20 s on 16 vCPUs (AMD EPYC).", "Together these used 35 vCPU-minutes."]}}